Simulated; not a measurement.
{"formula": "ZrMn4As2", "space_group": "P4_2/mnm", "property": "orbital make-up of the electronic states", "method": {"name": "r²SCAN, with Löwdin's projections of the states", "program": "our DFT code", "known_error": "In our tests on 61 crystals, our DFT code and VASP agreed within 0.05 eV on a centre and 1 point on a share nine times in ten, but another choice of orbitals often changes a share by 10 to 60% of itself, and typically moves a centre by 0.1 eV, or by 0.3 for an early metal's d and 0.7 for a metal's p."}, "notes": ["Our DFT code projects the states on free atoms' orbitals, made orthogonal by Löwdin's method, and our own script averages over energy, so counts and shares are approximate.", "A shell's centre is the mean energy of the middle 80% of its filled states, over all its element's atoms, and its marks are the means around their 10% and 90% points. Its count includes its share of the bonds, so a formally empty shell has one too.", "Energies are from the Fermi level, and states are counted down to −12 eV, or −17 for Zr 4d, As 4s and As 4p. A shell may have gaps between its marks, so its centre is a mean and needn't be a level. Weight in a distant band can pull a mark far out, and the centre too.", "Densities of states are of both spins, and are converged to about 5%, except beside narrow peaks and in dips. Those at the Fermi level are averaged over about 0.1 eV, so beside a steep edge they take in its tail.", "The rest of the states lies in shells that aren't named, such as most elements' outer s, or in no orbital, as between the atoms. Most metals' empty p shells aren't projected on, so their neighbours' counts and shares take in part of that weight.", "The remaining notes are on the crystal's structure and ground state.", "r²SCAN can give a metal moments that are too large, or that the real one lacks, and can choose the wrong order.", "r²SCAN's large moments on Mn made several metals' volumes over 5% too large in our tests."], "structure": {"cell": {"a": 7.303, "c": 3.941}, "sites": [["Zr", "2a", 0, 0, 0], ["Mn", "8i", 0.1499, 0.5953, 0], ["As", "4f", 0.2955, 0.2955, 0]], "relaxed_in": "r²SCAN", "starting_structure": "a guess, made by putting other elements into another crystal's structure, and relaxing or resizing it with learned potentials"}, "values": {"filled_shells": {"Zr 4d": {"electrons_per_atom": 3.3, "centre_eV": -2.63, "lower_mark_eV": -7.2, "upper_mark_eV": -0.5}, "Mn 3d": {"electrons_per_atom": 5.8, "centre_eV": -2.84, "lower_mark_eV": -4.9, "upper_mark_eV": -0.9}, "As 4s": {"electrons_per_atom": 1.6, "centre_eV": -12.83, "lower_mark_eV": -13.4, "upper_mark_eV": -9.3}, "As 4p": {"electrons_per_atom": 4.0, "centre_eV": -5.02, "lower_mark_eV": -6.8, "upper_mark_eV": -2.1}}, "states_at_the_fermi_level_per_eV_per_atom": 0.72, "mean_states_per_eV_per_atom_in_ranges_from_the_fermi_level": {"−1.5 to 0 eV": 0.58, "−0.3 to 0 eV": 0.56, "0 to 0.3 eV": 0.75, "0 to 1.5 eV": 0.92}, "shares_at_the_fermi_level_percent": {"Mn 3d": 65, "Zr 4d": 23, "As 4p": 4, "the rest": 8}, "states_at_the_fermi_level_per_eV_per_atom_of_its_element": {"Zr 4d": 1.14, "Mn 3d": 0.82, "As 4s": 0.007, "As 4p": 0.099}}, "ground_state": {"method": "r²SCAN", "program": "our DFT code", "energy_above_hull_meV_per_atom": 88, "magnetic_order": "antiferromagnetic"}, "notes_on_the_results": {"notes": ["Within 1.5 eV of the Fermi level the density of states, per eV and atom and averaged over about 0.1 eV, is highest (1.32) at +1.40 eV. Within 1.5 eV of the Fermi level it is lowest (0.42) at −0.60 eV."]}, "run_times": {"this_property": ["Our DFT code, r²SCAN single point with density of states (14 atoms, 225 k-points, 1,377-point k-mesh for the density of states, spin-polarised): 1.8 min on 16 vCPUs (Intel Xeon)."]}}